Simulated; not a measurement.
{"formula": "RbLi2Be2H7", "space_group": "Pnma", "property": "orbital make-up of the electronic states", "method": {"name": "r²SCAN, with Löwdin's projections of the states", "program": "our DFT code", "known_error": "In our tests on 61 crystals, our DFT code and VASP agreed within 0.05 eV on a centre and 1 point on a share nine times in ten, but another choice of orbitals often changes a share by 10 to 60% of itself, and typically moves a centre by 0.1 eV, or by 0.3 for an early metal's d and 0.7 for a metal's p."}, "notes": ["Our DFT code projects the states on free atoms' orbitals, made orthogonal by Löwdin's method, and our own script averages over energy, so counts and shares are approximate.", "A shell's centre is the mean energy of the middle 80% of its filled states, over all its element's atoms, and its marks are the means around their 10% and 90% points. Its count includes its share of the bonds, so a formally empty shell has one too.", "Energies are from the valence-band top, and states are counted down to −12 eV, or −17 for Rb 4p. A shell may have gaps between its marks, so its centre is a mean and needn't be a level. Weight in a distant band can pull a mark far out, and the centre too.", "The shares of the highest filled and the lowest empty state are means over any states that are degenerate with them. Those within 0.3 eV can differ, since a flatter band nearby can outweigh that state.", "These states are calculated without spin–orbit coupling, which would split Rb 4p.", "The remaining notes are on the crystal's structure and ground state.", "The gap in r²SCAN is typically 20 to 30% too narrow, by our tests."], "caution": "Some of these results are doubtful; see the notes after them.", "structure": {"cell": {"a": 9.5, "b": 12.078, "c": 4.676}, "sites": [["Rb", "4c", 0.1291, 0.25, 0.2245], ["Li", "8d", 0.1309, 0.5093, 0.6893], ["Be", "8d", 0.1201, 0.6336, 0.2429], ["H", "4c", 0.3535, 0.25, 0.8186], ["H", "8d", 0.006, 0.1018, 0.6147], ["H", "8d", 0.1169, 0.6217, 0.9427], ["H", "8d", 0.2326, 0.5754, 0.3816]], "relaxed_in": "r²SCAN", "starting_structure": "a guess, made by putting other elements into another crystal's structure, and relaxing or resizing it with learned potentials"}, "values": {"filled_shells": {"Rb 4p": {"electrons_per_atom": 6.0, "centre_eV": -9.34, "lower_mark_eV": -9.4, "upper_mark_eV": -9.1}, "H 1s": {"electrons_per_atom": 1.2, "centre_eV": -1.84, "lower_mark_eV": -4.5, "upper_mark_eV": -0.6}}, "shares_within_0.3_eV_of_the_valence_band_top_percent": {"H 1s": 68, "the rest": 32}, "shares_within_0.3_eV_of_the_conduction_band_bottom_percent": {"H 1s": 10, "the rest": 90}, "shares_of_the_highest_filled_state_percent": {"H 1s": 71, "the rest": 29}, "shares_of_the_lowest_empty_state_percent": {"H 1s": 6, "the rest": 94}}, "ground_state": {"method": "r²SCAN", "program": "our DFT code", "energy_above_hull_meV_per_atom": 0, "magnetic_order": "none"}, "notes_on_the_results": {"notes": ["The highest energy at which Rb 4p holds most of the states is −9.20 eV, and the next band begins 3.80 eV above that.", "The rest of the states lies in shells that aren't named, such as most elements' outer s, or in no orbital, as between the atoms. At the conduction-band bottom it is so large that the named shells are a poor description. Most metals' empty p shells aren't projected on, so their neighbours' counts and shares take in part of that weight.", "The remaining notes are on the crystal's structure and ground state.", "The crystal's relaxation began in space group Pc with 48 atoms in the primitive cell, and ended within 0.03 Å of the higher symmetry of space group Pnma."]}, "run_times": {"this_property": ["Our DFT code, r²SCAN single point with density of states (48 atoms, 54 k-points, 360-point k-mesh for the density of states): 2.4 min on 16 vCPUs (Intel Xeon)."]}}